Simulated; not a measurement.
{"series": "The size of Sn on a site of Hf in crystals with a gap, at the charge 0", "what_changes": "the host", "about": "These values are gathered from the members' own records, and the series may have further members that aren't given here. A pair of members is compared in the methods that have both. The methods disagree on it if two put it in opposite orders, each by more than any stated margin, and it's otherwise too close to tell if one is within that margin. Signs are counted likewise. A percentage is null where the mean size is within the margin. Agreement between methods doesn't show that they're right.", "quantities": [{"quantity": "the relaxation volume, in Å³", "methods_and_checks": ["Plane-wave PAW DFT, from supercells' stresses, with each method on its own lattice. Against measurements, and as a share of their mean size, HSE06 missed the volumes of 12 dopants in Si, Ge, GaAs and diamond by 20% on average, the pressure shifts of 16 levels in Si, Ge, GaAs and InP by 19%, and the traceless dipoles of 6 defects in Si and diamond by 26%, with every clear sign right. Most of those levels' shifts are largely the band's own. No other host was checked, and so no oxide or nitride."], "members": [{"member": "monoclinic HfO2", "HSE06": 0.1, "DD-r²SCAN": -0.1, "r²SCAN": 0.4, "HSEsol": 0.0}, {"member": "zircon-type HfSiO4", "HSE06": -1.4, "DD-r²SCAN": -1.8, "r²SCAN": -1.0, "HSEsol": -1.4}], "agreement": {"margin": 0.7, "all methods": {"on_each_member's_sign": {"agree": 1, "disagree": 0, "too_close_to_tell": 1}, "on_each_pair's_order": {"agree": 1, "disagree": 0}}, "DD-r²SCAN against HSE06": {"on_each_member's_sign": {"agree": 1, "disagree": 0, "too_close_to_tell": 1}, "on_each_pair's_order": {"agree": 1, "disagree": 0}, "mean_difference": -0.3, "mean_absolute_difference_as_percent_of_the_mean_size": 40.0, "mean_absolute_difference_in_changes_between_members_as_percent_of_their_mean_size": 13.3}, "r²SCAN against HSE06": {"on_each_member's_sign": {"agree": 1, "disagree": 0, "too_close_to_tell": 1}, "on_each_pair's_order": {"agree": 1, "disagree": 0}, "mean_difference": 0.35, "mean_absolute_difference_as_percent_of_the_mean_size": 46.7, "mean_absolute_difference_in_changes_between_members_as_percent_of_their_mean_size": 6.7}, "HSEsol against HSE06": {"on_each_member's_sign": {"agree": 1, "disagree": 0, "too_close_to_tell": 1}, "on_each_pair's_order": {"agree": 1, "disagree": 0}, "mean_difference": -0.05, "mean_absolute_difference_as_percent_of_the_mean_size": 6.7, "mean_absolute_difference_in_changes_between_members_as_percent_of_their_mean_size": 6.7}}}]}